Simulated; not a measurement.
{"formula": "Ta4MnNi", "space_group": "I422", "property": "magnetic ground state among collinear orders", "method": {"name": "r²SCAN", "program": "dft", "known_error": "On metals of V to Ni other than oxides and halides in our tests, it told rightly whether a magnet has a net moment or is an antiferromagnet in 82 of 96, made strong magnets' net moments 14% too large on average, and gave moments to 13 of 22 that have no magnetic order. Its competing phases and elements may have used any of our builds. Put on one zero, their energies agreed within 0.13 meV per atom in nine of ten, but about one magnetic run in fifty ended in another state."}, "notes": ["The moments are spins alone, and a site's is that within a sphere whose radius is about 0.4 of its atom's shortest bond.", "The values with spin–orbit coupling rest on a further run, with no atom moved and the spins started along c. All the others leave it out.", "Moments that are too large can reverse the polarisation's sign, as they do in iron.", "In our tests r²SCAN made most magnetic metals' net moments too large, a few by over half. A weak moment can be several times too large, and even a large one may not be real."], "caution": "Some of these results are doubtful; see the notes after them.", "structure": {"cell": {"a": 6.201, "c": 4.936}, "sites": [["Ta", "8j", 0.1603, 0.6603, 0.25], ["Mn", "2a", 0, 0, 0], ["Ni", "2b", 0, 0, 0.5]], "relaxed_in": "r²SCAN", "starting_structure": "a guess, made by putting other elements into another crystal's structure, and relaxing or resizing it with learned potentials"}, "values": {"magnetic_order": "ferromagnetic", "kind_of_order_is_decided_in_this_method": true, "net_moment_μB_per_formula_unit": 1.41, "magnetisation_T": 0.17, "site_moments_μB": {"Ta": -0.1, "Mn": 2.05, "Ni": 0.05}, "spin_polarisation_at_fermi_level_percent": -4, "with_spin_orbit": {"sizes_of_spin_moments_μB": {"Mn": 2.06}, "net_spin_moment_μB_per_formula_unit": 1.46}, "without_it_on_the_same_k_points": {"sizes_of_spin_moments_μB": {"Mn": 2.07}, "net_spin_moment_μB_per_formula_unit": 1.44}, "list_of_orders": [{"order": "parallel spins", "energy_meV_per_magnetic_atom": 0}, {"order": "spins opposed in none of the Mn–Mn pairs at 4.94 Å, all at 5.03 Å and none at 6.20 Å", "energy_meV_per_magnetic_atom": 16.8}, {"order": "spins opposed in none of the Mn–Mn pairs at 4.94 Å, 1/4 at 5.03 Å and half at 6.20 Å", "energy_meV_per_magnetic_atom": 29}, {"order": "spins opposed in none of the Mn–Mn pairs at 4.94 Å, half at 5.03 Å and all at 6.20 Å", "energy_meV_per_magnetic_atom": 44}, {"order": "spins opposed in all of the Mn–Mn pairs at 4.94 Å, half at 5.03 Å and none at 6.20 Å", "energy_meV_per_magnetic_atom": 64}]}, "ground_state": {"method": "r²SCAN", "program": "dft", "energy_above_hull_meV_per_atom": 83}, "notes_on_the_results": {"notes": ["By their coarse meshes of k-points, the list's energies can be several meV off.", "The polarisation is averaged over about 0.1 eV, and is negative since it favours the minority spin.", "This is the lowest state found from 12 collinear starts. The list's distances and energies, per Mn, are from rougher runs with fewer k-points, on the structure relaxed from parallel spins. With the two compared states relaxed and with the full k-points, the best other state lies 12.8 meV per Mn higher. The list leaves out further states, from +71 up."]}}